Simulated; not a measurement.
{"material": "R3m MoS₂(0001) on Fm-3m PbTe(100)", "family": "junctions of semiconductors and insulators", "design": {"substrate": "PbTe", "film": "MoS2 R3m", "fit": 1}, "method": "One abrupt interface between two stoichiometric slabs in vacuum, at 0 K, with the film strained to the substrate. Indices are on the axes of each space group's standard setting. Each crystal was relaxed beforehand in r²SCAN+rVV10 in VASP. The learned potential PET-MAD ranked its faces and endings, and with D3 chose the arrangement, and but for magnetic metals and some other magnets set the film's thinning and inner displacements and each slab's far face, which DFT holds as they are. r²SCAN+rVV10 in our DFT code (PAW, 480 eV, dipole correction) relaxed up to 6 Å on each side of the interface, and the same atoms of each slab alone, for up to three pairs of endings. The values are those of the pair with the highest work of separation less the cost of its two cuts, which is the potential's less what the bare slabs gain in DFT. Band edges are those of the unstrained bulk crystals in HSE06, plus any spin–orbit shift, lined up by the atoms' potentials in each slab's middle, and followed to the interface along any field there. The spin–orbit shifts of PbTe are HSE06's own, on that build. They're how far the whole zone's edges move, against the mean potential, when the coupling is turned on. The spin–orbit shifts of MoS₂ are from r²SCAN in VASP.", "check_against_measurements": {"summary": "The valence offsets were compared with published measurements on 103 pairs, whatever face was measured, and the conduction offsets on 40, many of them derived from measured gaps. They were 0.91 and 0.93 eV off (root mean square). Half of the valence offsets were within 0.38 eV, but 19 missed by over 1 eV, and the worst by 3.9 eV. Sorted afterwards, those with a face that is said to be made neutral by a partly filled plane, or with a warning of a field, did no better than predicting no change, and those with a gap of over 6 eV were about 1.2 eV off. The work and the dipole are unchecked. About a fifth of the library was added after this comparison: most of its magnets, ordered alloys and semimetals, every crystal of over 24 atoms, and those with Pr, Nd or a noble gas.", "properties": {"valence offset": {"bar": "missed, with a mean error in a change of 0.92 eV, against a bar of 0.35 and 1.76 for predicting no change", "least_change_taken_as_resolved": "0.95 eV"}, "conduction offset": {"bar": "missed, with a mean error in a change of 0.70 eV, against a bar of 0.35 and 1.42 for predicting no change", "least_change_taken_as_resolved": "0.95 eV"}}}, "known_limit": "Our DFT code often warns that a k-mesh, which is shifted off Γ, lacks the crystal's symmetry. For 107 bulk crystals with that warning, the HSE06 gaps were within 0.1 eV of VASP's. Its effect on the slabs is untested.", "warnings": ["Nothing tests how far the two crystals would react in time, or whether this interface could be grown. Other faces, endings or oxygen contents can give very different values."], "caution": "Some of these results are doubtful; see the notes after them.", "substrate": {"formula": "PbTe", "space_group": "Fm-3m", "lattice_lengths_A": [6.508, 6.508, 6.508], "face": "(100)", "cells_in_the_ending": 1, "outer_planes_before_relaxing": "PbTe, PbTe at 3.3 Å", "on_the_relaxed_bare_face": "each element's outermost atom lies at a depth of 0.0 Å for Te and 0.2 Å for Pb", "hse06_gap_eV": 0.2, "r2scan_rvv10_gap_without_spin_orbit_coupling_eV": 1.03, "spin_orbit_coupling_included": true, "bare_ionisation_energy_eV": 4.7, "bare_electron_affinity_eV": 4.5}, "film": {"formula": "MoS2", "space_group": "R3m", "lattice_lengths_A": [3.178, 3.178, 18.608], "face": "(0001)", "cells_in_the_ending": 1, "outer_planes_before_relaxing": "S, Mo at 1.6 Å", "on_the_relaxed_bare_face": "each element's outermost atom lies at a depth of 0.0 Å for S and 1.6 Å for Mo", "note": "The lattice lengths are the unstrained crystal's, and the bare levels the strained film's.", "hse06_gap_eV": 1.41, "r2scan_rvv10_gap_without_spin_orbit_coupling_eV": 1.02, "spin_orbit_coupling_included": true, "bare_ionisation_energy_eV": 5.76, "bare_electron_affinity_eV": 4.35}, "fit": "12 cells of MoS₂(0001) on 5 of PbTe(100), with [1-210] along [001], in 105.9 Å² and 214 atoms; the film is strained by +2.4% and −1.5% in the plane and +0.2% along its normal", "values": {"valence_offset_eV": -0.85, "conduction_offset_eV": 0.36, "work_of_separation_J_per_m2": 0.36, "shortest_distance_across_A": 3.53, "interface_dipole_eV": 0.21, "alignment": "straddling (type I), with the lower conduction edge in PbTe and the higher valence edge in PbTe"}, "standard_errors": {}, "definitions": {"valence_offset_eV": "The film's valence edge less the substrate's.", "conduction_offset_eV": "The film's conduction edge less the substrate's.", "work_of_separation_J_per_m2": "The energy to part the interface into two relaxed slabs, with the film still strained.", "shortest_distance_across_A": "The shortest distance between an atom of the substrate and one of the film.", "interface_dipole_eV": "How far joining raises the film's levels against the substrate's, from where a common vacuum level puts them."}, "search": ["the learned potential PET-MAD, with D3's dispersion, relaxed 32 placings, and has a work of separation of 0.42 J/m² for this one", "PbTe ends, before relaxing and in one cell of its face, in PbTe, PbTe at 3.3 Å", "MoS₂ ends, before relaxing and in one cell of its face, in S, Mo at 1.6 Å"], "other_endings": [], "bonding": "shortest distance across 3.53 Å (S–Te, the film's atom first); contacts within 1.17 times their covalent radii and 0.7 Å of both atoms' shortest: none", "structure": {"cell_A": [[4.602, 4.602, 0.0], [-13.805, 9.203, 0.0], [0.0, 0.0, 57.6]], "symbols": "Pb Te Pb Te Pb Te Pb Te Pb Te Pb Te Pb Te Pb Te Pb Te Pb Te Pb Te Pb Te Pb Te Pb Te Pb Te Pb Te Pb Te Pb Te Pb Te Pb Te Pb Te Pb Te Pb Te Pb Te Pb Te Pb Te Pb Te Pb Te Pb Te Pb Te Pb Te Pb Te Pb Te Pb Te Pb Te S Mo S S Mo S S Mo S S Mo S S Mo S S Mo S S Mo S S Mo S S Mo S S Mo S S Mo S S Mo S S Mo S S Mo S S Mo S S Mo S S Mo S S Mo S S Mo S S Mo S S Mo S S Mo S S Mo S S Mo S S Mo S S Mo S S Mo S S Mo S S Mo S S Mo S S Mo S S Mo S S Mo S S Mo S S Mo S S Mo S S Mo S S Mo S S Mo S S Mo S S Mo S S Mo S S Mo S S Mo S S Mo S S Mo S S Mo S S Mo S", "substrate_atoms": 70, "positions_from_the_learned_potential_A": [[-9.21, 9.21, 6.73], [-6.91, 11.51, 6.58], [-6.9, 11.5, 9.7], [-9.2, 9.2, 9.8], [-9.2, 9.2, 13.09], [-6.9, 11.5, 13.09], [-6.9, 11.5, 16.34], [-9.2, 9.2, 16.34], [-9.2, 9.2, 19.6], [-6.9, 11.5, 19.6], [-6.91, 11.5, 22.99], [-9.21, 9.2, 22.92], [-9.23, 9.19, 26.08], [-6.89, 11.52, 26.04], [-4.61, 4.61, 6.73], [-2.31, 6.9, 6.58], [-2.3, 6.9, 9.7], [-4.6, 4.6, 9.8], [-4.6, 4.6, 13.09], [-2.3, 6.9, 13.09], [-2.3, 6.9, 16.34], [-4.6, 4.6, 16.34], [-4.6, 4.6, 19.6], [-2.3, 6.9, 19.6], [-2.32, 6.89, 22.99], [-4.62, 4.58, 22.92], [-4.64, 4.58, 26.08], [-2.32, 6.89, 26.05], [-4.61, 9.21, 6.73], [-6.91, 6.9, 6.58], [-6.9, 6.9, 9.7], [-4.6, 9.2, 9.8], [-4.6, 9.2, 13.09], [-6.9, 6.9, 13.09], [-6.9, 6.9, 16.34], [-4.6, 9.2, 16.34], [-4.6, 9.2, 19.6], [-6.9, 6.9, 19.6], [-6.93, 6.87, 22.99], [-4.64, 9.17, 22.92], [-4.62, 9.2, 26.08], [-6.94, 6.86, 26.04], [-0.01, 0.01, 6.73], [2.3, 2.3, 6.58], [-11.5, 11.5, 9.7], [-9.2, 13.8, 9.8], [0.0, 0.0, 13.09], [2.3, 2.3, 13.09], [2.3, 2.3, 16.34], [0.0, 0.0, 16.34], [0.0, 0.0, 19.6], [2.3, 2.3, 19.6], [2.26, 2.27, 22.98], [4.56, 4.56, 22.91], [4.57, 4.59, 26.07], [2.24, 2.25, 26.03], [-0.01, 4.61, 6.73], [-2.31, 2.3, 6.58], [-2.3, 2.3, 9.7], [-0.0, 4.6, 9.8], [-0.0, 4.6, 13.09], [-2.3, 2.3, 13.09], [-2.3, 2.3, 16.34], [-0.0, 4.6, 16.34], [-0.0, 4.6, 19.6], [-2.3, 2.3, 19.6], [-2.32, 2.29, 22.99], [-0.02, 4.59, 22.92], [-0.06, 4.57, 26.07], [-2.31, 2.3, 26.04], [-10.11, 8.74, 51.02], [-8.82, 7.45, 49.47], [-10.11, 8.74, 47.92], [-11.87, 8.19, 44.89], [-5.98, 11.51, 43.34], [-11.87, 8.19, 41.79], [-5.99, 11.52, 38.68], [-10.07, 8.7, 37.13], [-5.99, 11.52, 35.57], [-10.04, 8.66, 32.57], [-8.76, 7.39, 31.0], [-10.04, 8.69, 29.46], [-7.81, 11.04, 51.02], [-6.52, 9.76, 49.47], [-7.81, 11.04, 47.92], [-9.57, 10.49, 44.89], [-8.28, 9.21, 43.34], [-9.57, 10.49, 41.79], [-8.29, 9.22, 38.68], [-7.77, 11.0, 37.13], [-8.29, 9.22, 35.57], [-7.73, 10.98, 32.58], [-6.45, 9.69, 31.02], [-7.75, 10.97, 29.48], [-7.04, 7.97, 51.02], [-5.76, 6.69, 49.47], [-7.04, 7.98, 47.92], [-8.8, 7.43, 44.89], [-7.51, 6.14, 43.34], [-8.8, 7.43, 41.79], [-7.52, 6.15, 38.68], [-7.0, 7.93, 37.13], [-7.52, 6.15, 35.57], [-6.97, 7.9, 32.56], [-5.69, 6.62, 30.99], [-6.98, 7.93, 29.46], [-6.28, 4.91, 51.02], [-4.99, 3.62, 49.47], [-6.28, 4.91, 47.92], [-3.43, 8.96, 44.89], [-2.15, 7.67, 43.34], [-3.43, 8.96, 41.79], [-2.15, 7.68, 38.68], [-6.24, 4.86, 37.13], [-2.15, 7.68, 35.57], [-6.21, 4.83, 32.53], [-4.92, 3.55, 30.98], [-6.21, 4.84, 29.43], [-4.74, 10.28, 51.02], [-3.46, 8.99, 49.47], [-4.74, 10.28, 47.92], [-6.5, 9.73, 44.89], [-5.21, 8.44, 43.34], [-6.5, 9.73, 41.79], [-5.22, 8.45, 38.68], [-4.7, 10.23, 37.13], [-5.22, 8.45, 35.57], [-4.66, 10.2, 32.55], [-3.39, 8.92, 30.98], [-4.68, 10.21, 29.44], [-3.97, 7.21, 51.02], [-2.69, 5.92, 49.47], [-3.97, 7.21, 47.92], [-5.73, 6.66, 44.89], [-4.45, 5.37, 43.34], [-5.73, 6.66, 41.79], [-4.45, 5.38, 38.68], [-3.93, 7.16, 37.13], [-4.45, 5.38, 35.57], [-3.9, 7.14, 32.53], [-2.62, 5.85, 30.98], [-3.92, 7.14, 29.43], [-3.21, 4.14, 51.02], [-1.92, 2.85, 49.47], [-3.21, 4.14, 47.92], [-4.96, 3.59, 44.89], [0.92, 6.91, 43.34], [-4.96, 3.59, 41.79], [0.92, 6.91, 38.68], [-3.17, 4.09, 37.13], [0.92, 6.91, 35.57], [-3.14, 4.08, 32.53], [-1.85, 2.79, 30.99], [-3.14, 4.07, 29.43], [-0.91, 6.44, 51.02], [0.38, 5.15, 49.47], [-0.91, 6.44, 47.92], [-2.66, 5.89, 44.89], [-1.38, 4.61, 43.34], [-2.66, 5.89, 41.79], [-1.39, 4.61, 38.68], [-0.87, 6.39, 37.13], [-1.39, 4.61, 35.57], [-0.84, 6.38, 32.54], [0.45, 5.08, 31.0], [-0.82, 6.37, 29.44], [-0.14, 3.37, 51.02], [1.15, 2.09, 49.47], [-0.14, 3.37, 47.92], [-1.9, 2.82, 44.89], [-0.61, 1.54, 43.34], [-1.9, 2.82, 41.79], [-0.62, 1.55, 38.68], [-0.1, 3.33, 37.13], [-0.62, 1.55, 35.57], [-0.08, 3.31, 32.55], [1.22, 2.02, 31.01], [-0.06, 3.3, 29.44], [-13.18, 9.51, 51.02], [-11.89, 8.22, 49.47], [-13.18, 9.51, 47.92], [3.47, 4.36, 44.89], [-9.05, 12.27, 43.34], [3.47, 4.36, 41.79], [-9.05, 12.28, 38.68], [-13.14, 9.46, 37.13], [-9.06, 12.28, 35.57], [-13.11, 9.45, 32.57], [-11.82, 8.15, 31.02], [-13.11, 9.44, 29.46], [2.16, 5.67, 51.02], [3.45, 4.39, 49.47], [2.16, 5.68, 47.92], [0.4, 5.12, 44.89], [1.69, 3.84, 43.34], [0.4, 5.13, 41.79], [1.68, 3.85, 38.68], [2.2, 5.63, 37.13], [1.68, 3.85, 35.57], [2.23, 5.62, 32.56], [3.52, 4.32, 31.02], [2.24, 5.59, 29.46], [-10.88, 11.81, 51.02], [-9.59, 10.52, 49.47], [-10.88, 11.81, 47.92], [1.17, 2.06, 44.89], [-11.35, 9.97, 43.34], [1.17, 2.06, 41.79], [-11.36, 9.98, 38.68], [-10.84, 11.76, 37.13], [-11.36, 9.98, 35.57], [-10.82, 11.74, 32.58], [-9.52, 10.45, 31.03], [-10.79, 11.74, 29.49]], "relaxed_positions_A": [[-9.21, 9.21, 6.73], [-6.91, 11.51, 6.58], [-6.9, 11.5, 9.7], [-9.2, 9.2, 9.8], [-9.2, 9.2, 13.09], [-6.9, 11.5, 13.09], [-6.9, 11.5, 16.34], [-9.2, 9.2, 16.34], [-9.2, 9.2, 19.6], [-6.9, 11.5, 19.6], [-6.91, 11.51, 22.95], [-9.21, 9.2, 22.91], [-9.23, 9.19, 26.0], [-6.89, 11.52, 26.06], [-4.61, 4.61, 6.73], [-2.31, 6.9, 6.58], [-2.3, 6.9, 9.7], [-4.6, 4.6, 9.8], [-4.6, 4.6, 13.09], [-2.3, 6.9, 13.09], [-2.3, 6.9, 16.34], [-4.6, 4.6, 16.34], [-4.6, 4.6, 19.6], [-2.3, 6.9, 19.6], [-2.32, 6.89, 22.96], [-4.62, 4.59, 22.91], [-4.62, 4.59, 26.01], [-2.32, 6.9, 26.06], [-4.61, 9.21, 6.73], [-6.91, 6.9, 6.58], [-6.9, 6.9, 9.7], [-4.6, 9.2, 9.8], [-4.6, 9.2, 13.09], [-6.9, 6.9, 13.09], [-6.9, 6.9, 16.34], [-4.6, 9.2, 16.34], [-4.6, 9.2, 19.6], [-6.9, 6.9, 19.6], [-6.93, 6.88, 22.95], [-4.63, 9.18, 22.91], [-4.63, 9.19, 26.01], [-6.93, 6.86, 26.05], [-0.01, 0.01, 6.73], [2.3, 2.3, 6.58], [-11.5, 11.5, 9.7], [-9.2, 13.8, 9.8], [0.0, 0.0, 13.09], [2.3, 2.3, 13.09], [2.3, 2.3, 16.34], [0.0, 0.0, 16.34], [0.0, 0.0, 19.6], [2.3, 2.3, 19.6], [2.27, 2.28, 22.94], [4.57, 4.58, 22.9], [4.57, 4.59, 25.99], [2.25, 2.26, 26.04], [-0.01, 4.61, 6.73], [-2.31, 2.3, 6.58], [-2.3, 2.3, 9.7], [-0.0, 4.6, 9.8], [0.0, 4.6, 13.09], [-2.3, 2.3, 13.09], [-2.3, 2.3, 16.34], [0.0, 4.6, 16.34], [0.0, 4.6, 19.6], [-2.3, 2.3, 19.6], [-2.31, 2.29, 22.95], [-0.01, 4.6, 22.91], [-0.04, 4.59, 26.01], [-2.31, 2.31, 26.06], [-10.12, 8.76, 51.07], [-8.83, 7.47, 49.52], [-10.12, 8.76, 47.97], [-11.87, 8.21, 44.94], [-5.99, 11.52, 43.38], [-11.87, 8.21, 41.83], [-5.99, 11.53, 38.72], [-10.08, 8.71, 37.17], [-5.99, 11.53, 35.62], [-10.04, 8.66, 32.56], [-8.75, 7.39, 30.99], [-10.04, 8.69, 29.46], [-7.82, 11.06, 51.07], [-6.53, 9.77, 49.52], [-7.82, 11.06, 47.97], [-9.57, 10.51, 44.94], [-8.29, 9.22, 43.38], [-9.57, 10.51, 41.83], [-8.29, 9.23, 38.72], [-7.78, 11.01, 37.17], [-8.29, 9.23, 35.62], [-7.73, 10.98, 32.57], [-6.45, 9.7, 31.01], [-7.76, 10.97, 29.47], [-7.05, 7.99, 51.07], [-5.76, 6.7, 49.52], [-7.05, 7.99, 47.97], [-8.81, 7.44, 44.94], [-7.52, 6.15, 43.38], [-8.81, 7.44, 41.83], [-7.53, 6.16, 38.72], [-7.01, 7.94, 37.17], [-7.53, 6.16, 35.62], [-6.96, 7.9, 32.54], [-5.69, 6.63, 30.97], [-6.98, 7.93, 29.45], [-6.28, 4.92, 51.07], [-5.0, 3.63, 49.52], [-6.28, 4.92, 47.97], [-3.44, 8.97, 44.94], [-2.15, 7.69, 43.38], [-3.44, 8.97, 41.83], [-2.16, 7.7, 38.72], [-6.24, 4.88, 37.17], [-2.16, 7.7, 35.62], [-6.2, 4.84, 32.51], [-4.92, 3.56, 30.96], [-6.21, 4.85, 29.41], [-4.75, 10.29, 51.07], [-3.46, 9.0, 49.52], [-4.75, 10.29, 47.97], [-6.5, 9.74, 44.94], [-5.22, 8.46, 43.38], [-6.51, 9.74, 41.83], [-5.23, 8.46, 38.72], [-4.71, 10.24, 37.17], [-5.23, 8.46, 35.62], [-4.66, 10.2, 32.53], [-3.39, 8.92, 30.96], [-4.68, 10.22, 29.43], [-3.98, 7.22, 51.07], [-2.7, 5.94, 49.52], [-3.98, 7.22, 47.97], [-5.74, 6.67, 44.94], [-4.45, 5.39, 43.38], [-5.74, 6.67, 41.83], [-4.46, 5.4, 38.72], [-3.94, 7.18, 37.17], [-4.46, 5.4, 35.62], [-3.9, 7.14, 32.51], [-2.62, 5.86, 30.95], [-3.92, 7.15, 29.41], [-3.21, 4.15, 51.07], [-1.93, 2.87, 49.52], [-3.21, 4.16, 47.97], [-4.97, 3.61, 44.94], [0.92, 6.92, 43.38], [-4.97, 3.61, 41.83], [0.91, 6.93, 38.72], [-3.17, 4.11, 37.17], [0.91, 6.93, 35.62], [-3.14, 4.08, 32.51], [-1.85, 2.79, 30.97], [-3.13, 4.08, 29.4], [-0.91, 6.46, 51.07], [0.37, 5.17, 49.52], [-0.91, 6.46, 47.97], [-2.67, 5.91, 44.94], [-1.38, 4.62, 43.38], [-2.67, 5.91, 41.83], [-1.39, 4.63, 38.72], [-0.87, 6.41, 37.17], [-1.39, 4.63, 35.62], [-0.84, 6.38, 32.51], [0.45, 5.09, 30.98], [-0.82, 6.37, 29.41], [-0.15, 3.39, 51.07], [1.14, 2.1, 49.52], [-0.15, 3.39, 47.97], [-1.9, 2.84, 44.94], [-0.62, 1.55, 43.38], [-1.9, 2.84, 41.83], [-0.62, 1.56, 38.72], [-0.11, 3.34, 37.17], [-0.63, 1.56, 35.62], [-0.08, 3.31, 32.53], [1.22, 2.02, 31.0], [-0.06, 3.3, 29.42], [-13.18, 9.52, 51.07], [-11.9, 8.24, 49.52], [-13.18, 9.52, 47.97], [3.47, 4.37, 44.94], [-9.05, 12.29, 43.38], [3.47, 4.37, 41.83], [-9.06, 12.3, 38.72], [-13.14, 9.48, 37.17], [-9.06, 12.3, 35.62], [-13.1, 9.45, 32.55], [-11.82, 8.15, 31.01], [-13.11, 9.44, 29.45], [2.15, 5.69, 51.07], [3.44, 4.4, 49.52], [2.15, 5.69, 47.97], [0.4, 5.14, 44.94], [1.68, 3.85, 43.38], [0.4, 5.14, 41.83], [1.68, 3.86, 38.72], [2.19, 5.64, 37.17], [1.68, 3.86, 35.62], [2.22, 5.63, 32.54], [3.52, 4.32, 31.02], [2.24, 5.59, 29.44], [-10.88, 11.82, 51.07], [-9.6, 10.54, 49.52], [-10.88, 11.83, 47.97], [1.16, 2.07, 44.94], [-11.36, 9.99, 43.38], [1.16, 2.07, 41.83], [-11.36, 10.0, 38.72], [-10.84, 11.78, 37.17], [-11.36, 10.0, 35.62], [-10.82, 11.75, 32.57], [-9.52, 10.46, 31.03], [-10.79, 11.75, 29.48]], "largest_force_eV_per_A": 0.017}, "notes_on_the_results": {"warnings": ["Spin–orbit coupling may close or invert PbTe's gap, so its edges may be out by a few tenths of an eV.", "The comparison with measurements had no search of the whole zone, and took every spin–orbit shift from r²SCAN, so it doesn't test how the edges of PbTe are found here."]}, "run_times": ["structure search with the learned potential PET-MAD and D3 (214 atoms): 238 s on 16 vCPUs (AMD EPYC).", "r²SCAN+rVV10 potentials and edges of a bulk crystal in our DFT code, 2 runs (2 to 3 atoms): 8 to 9 s each on 16 vCPUs (AMD EPYC, Intel Xeon).", "HSE06 band edges of a bulk crystal in our DFT code, 2 runs (2 to 3 atoms): 7 to 17 s each on 16 vCPUs (AMD EPYC).", "r²SCAN+rVV10 relaxation of a slab in our DFT code (214 atoms): 477 s on 60 vCPUs (AMD EPYC).", "r²SCAN+rVV10 single point of a slab in our DFT code (214 atoms): 163 s on 60 vCPUs (AMD EPYC).", "r²SCAN+rVV10 relaxation of a slab in our DFT code, 2 runs (70 to 144 atoms): 47 to 133 s each on 16 vCPUs (AMD EPYC, Intel Xeon).", "r²SCAN+rVV10 single point of a slab in our DFT code, 2 runs (70 to 144 atoms): 32 to 213 s each on 16 vCPUs (AMD EPYC, Intel Xeon).", "HSE06 band edges of PbTe, at listed points and over the zone, in our DFT code (2 atoms): 8 s on 16 vCPUs (AMD EPYC).", "HSE06 band edges of PbTe over the zone, without and with spin–orbit coupling, each started from r²SCAN, in our DFT code (2 atoms): 23 s on 16 vCPUs (Intel Xeon).", "HSE06 band edges of MoS₂, at listed points and over the zone, in our DFT code (3 atoms): 16 s on 16 vCPUs (AMD EPYC)."]}